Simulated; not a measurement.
{"material": "Free-standing 2D layers of AgGaP₂S₆", "method": "Plane-wave PAW r²SCAN+rVV10 in VASP.", "aim": "The response of its polar form to added carriers.", "no_result": "The layer has no stable polar form with a known path of reversal.", "run_times": ["r²SCAN+rVV10 relaxation in VASP, 5 runs (10 atoms): 131 to 1,855 s each on 16 vCPUs (AMD EPYC, Intel Xeon).", "PBEsol relaxation in VASP (10 atoms): 1,838 s on 8 vCPUs (Intel Xeon).", "LDA relaxation in VASP (10 atoms): 1,459 s on 8 vCPUs (AMD EPYC)."]}